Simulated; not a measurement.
{"property": "ideal tensile strength", "host": "Ru", "host_structure": "hcp", "load": "tension along [0 0 0 1]", "guest": "Ti on 1 of 16 Ru sites", "cell": "Ru15Ti", "series": ["The ideal strength of hcp Ru in tension along [0 0 0 1], with a guest on 1 of 16 Ru sites", "The ideal strength of hcp Ru in tension along [0 0 0 1], by its share of Ti on Ru sites"], "definition": "The crystal is stretched along [0 0 0 1], which is z, with its atoms and the other five stresses relaxed. The x axis is along [2 -1 -1 0]. The guests form an ordered, neutral superlattice, whether or not so much would dissolve. Its planes of guests can set the peak, so a random solution's strength may be quite different. The ideal strength is the first peak of the true stress against the engineering strain, along a path that keeps the cell's periodicity and the symmetry that the load leaves. It is an upper bound for a crystal with no defects, and real ones usually fail far below it.", "method": "r²SCAN, PBEsol and RPBE each relaxed the crystal and followed its own path, in VASP 6.6.1 (a patched build), in a cell of 16 atoms with 486 k-points and Methfessel–Paxton smearing of 0.2 eV. All values are from plane waves to 600 eV and the PAW datasets Ru_sv_GW and Ti_sv_GW. Stresses were corrected for the basis's Pulay stress. An optimiser of ours relaxed whatever the load's symmetry leaves free, until what was left should change the stress by about 1% or 0.02 GPa, though a point, even the peak, can be some 6% high where the crystal is about to give way. The highest point was then nudged, within that symmetry, and relaxed again more tightly. A fall of under 2% or 0.12 GPa isn't counted as a peak. The peak is the highest calculated point, so its strain can be off by half a step, and its stress can be about 2% low. The runs had no spin. With no load, the cell was also relaxed from a shake, which found nothing over 0.015 eV lower. The pure host that it's compared with was followed in the same supercell, with only the symmetry of the guest's site, so that it too can give way by a soft phonon that those allow. The pure host's path, on its own usual k-mesh, was tested near its highest stress, and further back if it was unstable there. The test took the phonons by finite displacements (Phonopy), at the 18 wavevectors of a supercell of 36 atoms with 216 k-points, and long waves in every direction from the elastic constants under that stress. It misses instabilities at other wavevectors, and any that has healed by that strain. Wavevectors are in the conventional cell's reciprocal vectors. There is no spin–orbit coupling, zero-point motion or temperature.", "known_errors": "Values of this sort haven't been checked against measurements. In a sample of cases, a finer k-mesh with less smearing moved most peaks by under 1%, but several metals' by up to 7%. Where a curve pauses, the mesh can also decide whether that pause counts as the first peak, and so change the value severalfold. Single points in a second code, our DFT code, on the same structures gave most peak stresses within 2%, and all over 1 GPa within 6%. A metal's first slope is less certain than its peak. In tests of a metal with a guest, the finer mesh moved changes from the pure host of under 20% by up to 2 percentage points, so a smaller change means little.", "doubts": ["Some of these results are doubtful; see the notes after them."], "peak_stress_GPa": {"r2SCAN": 36.7, "PBEsol": 39.1, "RPBE": 32.7}, "agreement": "The methods span 6.4 GPa, or 18% of their mean size.", "strain_at_the_peak_percent": {"r2SCAN": 12.5, "PBEsol": 12.5, "RPBE": 12.5}, "how_the_path_ends": {"r2SCAN, PBEsol and RPBE": "The stress passes through a smooth peak."}, "earlier_instability": "Whether a distortion that the path forbids sets in earlier wasn't tested. In r²SCAN, in the pure host, the path becomes unstable at about 7.2% strain and 34.7 GPa, which is 65% of its highest stress of 53.2 in its own cell, by a soft phonon at q = (0, 0.333, 0). So the guest's cell may not reach its peak either.", "pure_host_peak_stress_on_the_same_k_points_GPa": {"r2SCAN": 45.5, "PBEsol": 47.7, "RPBE": 39.8}, "change_from_the_pure_host_percent": {"r2SCAN": -19.4, "PBEsol": -17.9, "RPBE": -18.0}, "agreement_on_the_change": "The methods agree on the sign. They span 1.5 percentage points, or 8% of their mean size.", "unstrained_crystal": {"space_group": "P-6m2 (187)", "conventional_cell_to_which_the_indices_refer_as_a_mean_over_the_supercell": {"r2SCAN": {"a_ang": 2.707, "c_ang": 4.285, "gamma": 120.0}, "PBEsol": {"a_ang": 2.694, "c_ang": 4.27, "gamma": 120.0}, "RPBE": {"a_ang": 2.739, "c_ang": 4.336, "gamma": 120.0}}, "volume_that_the_guest_adds_good_to_about_1_r2SCAN_ang3": 1.8, "structure_r2SCAN": {"cell_ang": [[5.415, 0.0, 0.0], [-2.707, 4.689, 0.0], [0.0, 0.0, 8.57]], "atoms_ang": ["Ru 1.360 0.778 3.243", "Ru 0.000 1.563 5.357", "Ru 1.360 0.778 7.470", "Ru -1.368 3.900 1.071", "Ru 0.000 3.134 3.243", "Ru -1.380 3.893 5.357", "Ru 0.000 3.134 7.470", "Ru 2.707 1.579 1.071", "Ru 4.054 0.778 3.243", "Ru 2.707 1.593 5.357", "Ru 4.054 0.778 7.470", "Ru 1.368 3.900 1.071", "Ru 2.707 3.126 3.193", "Ru 1.380 3.893 5.357", "Ru 2.707 3.126 7.520", "Ti 0.000 1.563 1.071"]}}, "path_r2SCAN": {"columns": ["strain_percent", "stress_GPa", "energy_meV_per_atom", "volume_change_percent", "strain_along_x_percent", "strain_along_y_percent", "the_Ru–Ru_bond_that_stretches_most_ang"], "rows": ["0.0 | 0.0 | 0.0 | 0.0 | 0.0 | 0.0 | 2.652", "1.0 | 5.24 | 2.2 | 0.5 | -0.2 | -0.2 | 2.669", "2.5 | 12.5 | 13.3 | 1.4 | -0.6 | -0.6 | 2.696", "5.0 | 22.8 | 50.3 | 2.8 | -1.0 | -1.0 | 2.745", "7.5 | 31.3 | 106.5 | 4.4 | -1.5 | -1.5 | 2.801", "10.0 | 36.3 | 176.6 | 5.9 | -1.9 | -1.9 | 2.896", "12.5 | 36.7 | 251.6 | 7.3 | -2.3 | -2.3 | 3.026", "15.0 | 35.5 | 324.1 | 8.6 | -2.8 | -2.8 | 3.134"]}, "path_PBEsol_strain_percent_and_stress_GPa": "0.0 0.02; 1.0 5.43; 2.5 12.9; 5.0 23.7; 7.5 32.5; 10.0 38.0; 11.2 39.0; 12.5 39.1; 15.0 38.3", "path_RPBE_strain_percent_and_stress_GPa": "0.0 0.0; 1.0 4.67; 2.5 11.1; 5.0 20.3; 7.5 27.8; 10.0 32.1; 12.5 32.7; 15.0 31.9", "at_the_highest_stress_r2SCAN": {"space_group": "P-6m2 (187)", "stresses_xx_yy_zz_yz_xz_xy_GPa_tension_positive": [-0.03, -0.03, 36.7, 0.0, 0.0, 0.0], "bonds_in_the_cell_with_their_lengths_unstrained_and_here_ang": ["6 Ru–Ru: 2.65 to 3.03", "6 Ru–Ti: 2.68 to 3.00", "12 Ru–Ru: 2.68 to 2.99", "6 Ru–Ru: 2.63 to 2.72", "12 Ru–Ru: 2.64 to 2.72", "6 Ru–Ru: 2.63 to 2.68", "3 Ru–Ru: 2.68 to 2.65", "5 more sets", "6 Ru–Ti: 2.71 to 2.64", "3 Ru–Ru: 2.76 to 2.68", "3 Ru–Ru: 2.74 to 2.64"], "structure": {"cell_ang": [[5.288, 0.0, 0.0], [-2.644, 4.58, 0.0], [0.0, 0.0, 9.642]], "atoms_ang": ["Ru 1.330 0.759 3.784", "Ru 0.000 1.527 6.026", "Ru 1.330 0.759 8.269", "Ru -1.319 3.818 1.205", "Ru 0.000 3.063 3.784", "Ru -1.341 3.806 6.026", "Ru 0.000 3.063 8.269", "Ru 2.644 1.523 1.205", "Ru 3.958 0.759 3.784", "Ru 2.644 1.549 6.026", "Ru 3.958 0.759 8.269", "Ru 1.319 3.818 1.205", "Ru 2.644 3.053 3.401", "Ru 1.341 3.806 6.026", "Ru 2.644 3.053 8.652", "Ti 0.000 1.527 1.205"]}}, "notes_on_the_results": {"doubts": ["At the highest stress, r²SCAN has a state with moments of up to 0.44 μB that is 4.7 meV an atom lower. On the same structure its stress is about 34.0 GPa, against 36.7 without spin."]}, "run_times": ["r²SCAN relaxation of the crystal, in VASP, 2 runs (2 atoms): 38 to 491 s each on 16 vCPUs (AMD EPYC).", "r²SCAN relaxations of the crystal with its guest, in VASP (16 atoms): 4,045 s on 32 vCPUs (AMD EPYC).", "r²SCAN relaxations along the path, in VASP, 12 runs (16 atoms): 1,260 to 1,897 s each on 32 vCPUs (AMD EPYC, Intel Xeon).", "r²SCAN relaxations along the path, in VASP (2 atoms): 994 s on 16 vCPUs (AMD EPYC).", "r²SCAN phonons and stiffness of the unstrained crystal, in VASP (36 atoms): 9,406 s on 32 vCPUs (AMD EPYC).", "r²SCAN phonons and stiffness of the strained crystal, in VASP, 4 runs (36 atoms): 5,567 to 13,178 s each on 32 vCPUs (AMD EPYC, Intel Xeon).", "r²SCAN relaxation of the crystal, in VASP (16 atoms): 401 s on 32 vCPUs (Intel Xeon).", "r²SCAN single point at the peak, and a trial of moments, in VASP (16 atoms): 1,286 s on 32 vCPUs (Intel Xeon).", "PBEsol relaxation of the crystal, in VASP, 2 runs (16 atoms): 425 to 1,095 s each on 32 vCPUs (AMD EPYC).", "PBEsol relaxations along the path, in VASP, 9 runs (16 atoms): 244 to 1,661 s each on 32 vCPUs (AMD EPYC).", "RPBE relaxation of the crystal, in VASP, 2 runs (16 atoms): 313 to 802 s each on 32 vCPUs (AMD EPYC).", "RPBE relaxations along the path, in VASP, 8 runs (16 atoms): 1,261 to 1,871 s each on 32 vCPUs (AMD EPYC, Intel Xeon)."]}